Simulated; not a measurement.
{"formula": "RaCa4Te5", "space_group": "C2/m", "property": "effective masses", "method": {"name": "r²SCAN+rVV10 without spin–orbit coupling or phonons, as the bare bands' conductivity masses, averaged over each edge's carriers at 300 K", "program": "The DFT code and BoltzTraP2 26.3.1", "known_error": "In our tests against HSE06 with spin–orbit coupling, r²SCAN's mean masses were 8% off for the electrons of 12 semiconductors and 13% off for the holes of nine, which were mostly too light."}, "notes": ["A carrier's mass is the harmonic mean over directions.", "The distance to the next band is the least at one k-point, among the states within 0.1 eV of the edge.", "Spin–orbit coupling on its heavy atoms can change the masses markedly.", "Coordinates of k are in the reciprocal axes of the conventional cell.", "The remaining notes are on the crystal's structure and ground state.", "Nearly all the compounds of Ra from which the hull is built are copies of like elements' compounds, so a missing competing phase is likelier than usual.", "The gap in r²SCAN+rVV10 is typically 20 to 30% too narrow, by our tests.", "With spin–orbit coupling a gap in r²SCAN+rVV10 is usually too narrow, so it needn't be nearer the real one than the gap without."], "structure": {"cell": {"a": 15.311, "b": 4.603, "c": 11.362, "beta": 119.51}, "sites": [["Ra", "2a", 0, 0, 0], ["Ca", "4i", 0.2018, 0, 0.7898], ["Ca", "4i", 0.4049, 0, 0.6006], ["Te", "2c", 0, 0, 0.5], ["Te", "4i", 0.2071, 0, 0.3183], ["Te", "4i", 0.3875, 0, 0.1122]], "relaxed_in": "r²SCAN+rVV10", "starting_structure": "a guess, made by putting other elements into another crystal's structure, with its cell estimated from like compounds, by learned potentials and a fit to DFT's volumes"}, "values": {"electron_mass_mₑ": 0.38, "electron_masses_by_direction_mₑ": {"along [10−1]": 0.35, "along b": 0.36, "at 21° from [101]": 0.45}, "electron_density_of_states_mass_mₑ": 0.8, "effective_density_of_conduction_states_at_300_K_per_cm3": 1.8e+19, "conduction_bottom_at": "zone-boundary point k = (1, 0, 0)", "distance_to_the_next_conduction_band_eV": 0.91, "hole_mass_mₑ": 0.67, "hole_masses_by_direction_mₑ": {"normal to the ab plane": 0.61, "along a": 0.69, "along b": 0.73}, "hole_density_of_states_mass_mₑ": 0.92, "effective_density_of_valence_states_at_300_K_per_cm3": 2.2e+19, "valence_top_at": "Γ", "distance_to_the_next_valence_band_eV": 0.0}, "ground_state": {"method": "r²SCAN+rVV10", "program": "dft", "energy_above_hull_meV_per_atom": 42, "magnetic_order": "none"}, "run_times": {"this_property": ["r²SCAN+rVV10 single point with band energies, 6 runs (10 atoms, 30 k-points): from 19 s (bands at 43 k-points) to 58 s (bands at 275 k-points) on 16 vCPUs (Intel Xeon), summing to 4.4 min.", "BoltzTraP2, band interpolation and Boltzmann transport (10 atoms, 5 bands, 797 irreducible k-points): 24 s on 4 vCPUs (AMD EPYC).", "Together these used 73 vCPU-minutes."]}}